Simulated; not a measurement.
{"series": "Adsorption of AlMe2(OiPr) on H-ended (100) faces", "what_changes": "the semiconductor", "about": "These values are gathered from the members' own records, and the series may have further members that aren't given here. A pair of members is compared in the methods that have both. The methods disagree on it if two put it in opposite orders, each by more than any stated margin, and it's otherwise too close to tell if one is within that margin. Signs are counted likewise. A percentage is null where the mean size is within the margin. Agreement between methods doesn't show that they're right.", "quantities": [{"quantity": "adsorption energy, in eV", "methods_and_checks": ["Plane-wave PAW DFT, with one adsorbate in a periodic slab's cell. A learned potential proposed the poses, r²SCAN+rVV10 relaxed the best, and the other functionals took its lowest structure, which they relaxed again on metals and left as it was elsewhere, so another form may be lower in them. Each value is for the lowest structure found in which the adsorbate stays whole, counted from the clean slab and the free adsorbate, and is negative for binding. A member that reacted in every start, or in effect in its lowest structure, is missing. Reactions weren't searched for and no barrier was calculated, so a member with no remark on a lower product may be only metastable too. Members can also differ in their cell, as each one's coverage shows, and unlike surfaces in their slab's thickness and in how fully they're ended."], "members": [{"member": "Si(100)-(2×1), with one H on each dimer atom", "note": "0.8 per nm²; Al partly bonded to the surface's H at 2.07 Å; counted from the monomer, though its vapour can be largely dimers; the search also met a lower product of a reaction, at -1.02 eV in r²SCAN+rVV10; its class is unchecked against measurements", "r²SCAN+rVV10": -0.56, "rev-vdW-DF2": -0.53, "RPBE-D3": -0.49, "HSE06-D3": -0.69, "ωB97M-V": -0.65}, {"member": "Si₀.₅Ge₀.₅(100)-(2×1), with one H on each dimer atom", "note": "0.8 per nm²; Al partly bonded to the surface's H at 2.04 Å; counted from the monomer, though its vapour can be largely dimers; the search also met a lower product of a reaction, at -1.21 eV in r²SCAN+rVV10; its class is unchecked against measurements", "r²SCAN+rVV10": -0.6, "rev-vdW-DF2": -0.55, "RPBE-D3": -0.54, "HSE06-D3": -0.74, "ωB97M-V": -0.67}, {"member": "Ge(100)-(2×1), with one H on each dimer atom", "note": "0.8 per nm²; Al partly bonded to the surface's H at 2.03 Å; counted from the monomer, though its vapour can be largely dimers; the search also met a lower product of a reaction, at -0.72 eV in r²SCAN+rVV10; its class is unchecked against measurements", "r²SCAN+rVV10": -0.62, "rev-vdW-DF2": -0.54, "RPBE-D3": -0.54, "HSE06-D3": -0.76, "ωB97M-V": -0.68}], "agreement": {"margin": 0.05, "all methods": {"on_each_member's_sign": {"agree": 3, "disagree": 0}, "on_each_pair's_order": {"agree": 0, "disagree": 0, "too_close_to_tell": 3}}, "rev-vdW-DF2 against r²SCAN+rVV10": {"on_each_member's_sign": {"agree": 3, "disagree": 0}, "on_each_pair's_order": {"agree": 0, "disagree": 0, "too_close_to_tell": 3}, "mean_difference": 0.0533, "mean_absolute_difference_as_percent_of_the_mean_size": 9.0, "mean_absolute_difference_in_changes_between_members_as_percent_of_their_mean_size": null}, "RPBE-D3 against r²SCAN+rVV10": {"on_each_member's_sign": {"agree": 3, "disagree": 0}, "on_each_pair's_order": {"agree": 0, "disagree": 0, "too_close_to_tell": 3}, "mean_difference": 0.07, "mean_absolute_difference_as_percent_of_the_mean_size": 11.8, "mean_absolute_difference_in_changes_between_members_as_percent_of_their_mean_size": null}, "HSE06-D3 against r²SCAN+rVV10": {"on_each_member's_sign": {"agree": 3, "disagree": 0}, "on_each_pair's_order": {"agree": 1, "disagree": 0, "too_close_to_tell": 2}, "mean_difference": -0.137, "mean_absolute_difference_as_percent_of_the_mean_size": 23.0, "mean_absolute_difference_in_changes_between_members_as_percent_of_their_mean_size": null}, "ωB97M-V against r²SCAN+rVV10": {"on_each_member's_sign": {"agree": 3, "disagree": 0}, "on_each_pair's_order": {"agree": 0, "disagree": 0, "too_close_to_tell": 3}, "mean_difference": -0.0733, "mean_absolute_difference_as_percent_of_the_mean_size": 12.4, "mean_absolute_difference_in_changes_between_members_as_percent_of_their_mean_size": null}}}]}